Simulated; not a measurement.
{"property": "segregation of a dopant, solute or vacancy to a planar fault", "host": "GaN", "host_structure": "wurtzite", "fault": "inversion domain boundary of the type IDB* on (1 0 -1 0)", "guest": "Si on a site of N, at a charge of −1", "series": ["Guests on sites of N at the inversion domain boundary of the type IDB* on (1 0 -1 0) in wurtzite GaN"], "definition": "A segregation energy is that of the cell with the guest at a site, less that with it at the reference, 7.4 Å from the fault's middle. A negative one means that the fault binds the guest. The two elements change places across the boundary, and one side is shifted by c/2, so that as built no like atoms bond. The cell has a uniform background of opposite charge, and no free carriers. The record is for this charge alone, which needn't be the stable one.", "method": "r²SCAN, with plane waves and PAW, in a fixed periodic cell of 288 sites, in which the faults lie 17 Å apart and the guest 9.6 Å from its images. The learned potential PET-MAD, which knows no charge, relaxed 24 starts, with the guest or its neighbours pushed off each site. r²SCAN relaxed every atom, from each ideal site, shaken and without symmetry. The plane waves faded out smoothly about a cutoff of 510 eV, with Gaussian smearing of 0.01 eV, and energies are taken to zero width. The k-mesh was 2×2×1, shifted off Γ. The DFT code's search for lower electronic states ran on each final structure, and included magnetic ones. HSE06 and PBEsol repeated the main sites as single points on r²SCAN's structures, at 480 and 480 eV. The structures were scaled by 1.000 for PBEsol, which brings the pure host to that functional's own volume. There is no spin–orbit coupling, and no vibration or temperature. Neighbours are listed out to 2.37 Å, or to 1.22 times the nearest one's distance if that is more.", "known_errors": "No segregation energy has been checked against a measurement. Wider or longer cells moved ten guests' energies by 0.003 eV (3%) on average, and at most by 0.019. A search with about three times the starts, and harder shakes, changed one of 32 cases drawn at random by over 0.01 eV: an interstitial H, by 0.08. None of those guests had a lone pair.", "segregation_energy_on_the_site_nearest_the_fault's_middle_eV": {"r2SCAN": 0.254, "HSE06": 0.28, "PBEsol": 0.214}, "agreement": "The methods agree on the sign. They span 0.066, or 26% of their mean size.", "lowest_site_near_the_fault": {"height_ang": -4.62, "segregation_energy_eV": {"r2SCAN": -0.013, "HSE06": -0.013, "PBEsol": -0.012}}, "sites": [{"height_ang": -0.97, "segregation_energy_eV": {"r2SCAN": 0.254, "HSE06": 0.28, "PBEsol": 0.214}, "r2SCAN": {"without_the_guest": {"neighbours_ang": "2 Ga at 1.925, 1 Ga at 1.948, 1 Ga at 1.982", "bader_charge_e": -1.68}, "neighbours_ang": "2 Ga at 2.174, 1 Ga at 2.192, 1 Ga at 2.274", "move_off_the_site_ang": 0.24, "gap_on_a_mesh_that_misses_the_band_edges_eV": 1.65}}, {"height_ang": -1.87, "segregation_energy_eV": {"r2SCAN": 0.017, "HSE06": 0.03, "PBEsol": 0.032}, "r2SCAN": {"without_the_guest": {"neighbours_ang": "2 Ga at 1.928, 1 Ga at 1.945, 1 Ga at 1.953", "bader_charge_e": -1.67}, "neighbours_ang": "2 Ga at 2.175, 1 Ga at 2.192, 1 Ga at 2.205", "move_off_the_site_ang": 0.06, "gap_on_a_mesh_that_misses_the_band_edges_eV": 1.79}}, {"height_ang": -3.7, "segregation_energy_eV": {"r2SCAN": 0.028}, "r2SCAN": {"without_the_guest": {"neighbours_ang": "2 Ga at 1.944, 1 Ga at 1.950, 1 Ga at 1.955", "bader_charge_e": -1.67}, "neighbours_ang": "2 Ga at 2.187, 2 Ga at 2.200", "move_off_the_site_ang": 0.04, "gap_on_a_mesh_that_misses_the_band_edges_eV": 1.67}}, {"height_ang": -4.62, "segregation_energy_eV": {"r2SCAN": -0.013, "HSE06": -0.013, "PBEsol": -0.012}, "r2SCAN": {"without_the_guest": {"neighbours_ang": "3 Ga at 1.945, 1 Ga at 1.955", "bader_charge_e": -1.67}, "neighbours_ang": "2 Ga at 2.186, 1 Ga at 2.195, 1 Ga at 2.201", "move_off_the_site_ang": 0.05, "gap_on_a_mesh_that_misses_the_band_edges_eV": 1.72}}, {"height_ang": -6.46, "segregation_energy_eV": {"r2SCAN": 0.006}, "r2SCAN": {"without_the_guest": {"neighbours_ang": "3 Ga at 1.946, 1 Ga at 1.953", "bader_charge_e": -1.67}, "neighbours_ang": "2 Ga at 2.187, 1 Ga at 2.194, 1 Ga at 2.202", "move_off_the_site_ang": 0.04, "gap_on_a_mesh_that_misses_the_band_edges_eV": 1.7}}, {"height_ang": -7.37, "role": "the reference", "stands_at_eV": 0.0, "r2SCAN": {"without_the_guest": {"neighbours_ang": "3 Ga at 1.945, 1 Ga at 1.954", "bader_charge_e": -1.67}, "neighbours_ang": "2 Ga at 2.187, 1 Ga at 2.194, 1 Ga at 2.202", "move_off_the_site_ang": 0.04, "gap_on_a_mesh_that_misses_the_band_edges_eV": 1.7}}], "clean_fault_r2SCAN": {"energy_mJ_per_m2": 323, "expansion_along_the_normal_ang": 0.044, "volume_for_each_site_ang3": 11.41}, "perfect_crystal_r2SCAN": {"space_group": "P6_3mc (186)", "unstrained_cell_to_which_the_indices_refer": {"a_ang": 3.184, "b_ang": 3.184, "c_ang": 5.184, "alpha": 90.0, "beta": 90.0, "gamma": 120.0}, "bulk_modulus_at_fixed_shape_and_sites_GPa": 197, "unstrained_gap_eV": 2.37}, "structures_r2SCAN": {"about": "The atoms are those nearest the guest, in Å from it, with z along the fault's normal.", "cell_ang": [[9.551, 0.0, 0.0], [0.0, 10.369, 0.0], [0.0, 0.0, 33.174]], "at_a_height_of_-0.97_ang": ["Si 0.000 0.000 0.000", "Ga -1.806 -0.506 -1.099", "Ga 1.806 -0.506 -1.099", "Ga 0.000 0.396 2.156", "Ga 0.000 2.273 -0.056", "Ga 0.000 -2.855 -0.111", "N 0.000 2.393 1.968", "N -1.675 -2.468 -1.064", "N 1.675 -2.468 -1.064", "N 3.257 0.235 -0.075", "N -3.256 0.235 -0.075", "N -1.649 0.215 -2.916", "N 1.649 0.215 -2.916", "N -1.650 -0.300 2.909", "N 1.650 -0.300 2.909", "N 0.000 -2.893 1.872", "N -1.613 2.898 -0.988", "N 1.613 2.898 -0.988"], "at_the_reference": ["Si 0.000 0.000 0.000", "Ga 1.762 -0.751 1.055", "Ga -1.762 -0.751 1.055", "Ga 0.000 -0.751 -2.061", "Ga 0.000 2.202 0.016", "Ga 0.000 -3.175 0.014", "N 3.252 -0.023 0.022", "N -3.252 -0.023 0.022", "N 0.000 2.685 -1.899", "N -1.644 2.687 0.976", "N 1.645 2.688 0.976", "N 1.639 -0.029 -2.869", "N -1.639 -0.029 -2.869", "N 0.000 -2.711 -1.909", "N -1.650 -2.710 0.982", "N 1.650 -2.711 0.983", "N 1.652 -0.027 2.885", "N -1.652 -0.027 2.885"]}, "run_times": ["r²SCAN relaxation of the perfect crystal, in the DFT code (4 atoms): 12 s on 8 vCPUs (AMD EPYC).", "a search of a boundary's structures on the learned potential PET-MAD (48 atoms): 48 s on 16 vCPUs (AMD EPYC).", "r²SCAN relaxation of a fault, with single points of it and of the perfect crystal, in the DFT code (48 atoms): 442 s on 16 vCPUs (AMD EPYC).", "a search of a guest's sites and forms on the learned potential PET-MAD (288 atoms): 229 s on 16 vCPUs (AMD EPYC).", "r²SCAN runs of the wide cell without a guest, in the DFT code, 2 runs (288 atoms): 23 to 311 s each on 16 vCPUs (AMD EPYC).", "r²SCAN relaxation and single point of a guest at one site, in the DFT code, 6 runs (288 atoms): 610 to 1,241 s each on 16 vCPUs (Intel Xeon).", "HSE06 single points on r²SCAN's structures, in the DFT code (288 atoms): 7,071 s on 32 vCPUs (AMD EPYC 9755).", "PBEsol search for the perfect crystal's volume, in the DFT code (4 atoms): 4 s on 8 vCPUs (AMD EPYC).", "PBEsol single points on r²SCAN's structures, in the DFT code, 4 runs (288 atoms): 244 to 427 s each on 16 vCPUs (AMD EPYC 9755, Intel Xeon 6975P-C)."]}